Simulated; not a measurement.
{"material": "P2/c LuTaO₄(11-1) on P2/c InNbO₄(11-1)", "family": "junctions of semiconductors and insulators", "design": {"substrate": "InNbO4", "film": "LuTaO4", "fit": 1}, "method": "One abrupt interface between two stoichiometric slabs in vacuum, at 0 K, with the film strained to the substrate. Indices are on the axes of each space group's standard setting. Each crystal was relaxed beforehand in r²SCAN+rVV10 in VASP. The learned potential PET-MAD ranked its faces and endings, and with D3 chose the arrangement, and but for magnetic metals and some other magnets set the film's thinning and inner displacements and each slab's far face, which DFT holds as they are. r²SCAN+rVV10 in our DFT code (PAW, 480 eV, dipole correction) relaxed up to 6 Å on each side of the interface, and the same atoms of each slab alone, for up to three pairs of endings. The values are those of the pair with the highest work of separation less the cost of its two cuts, which is the potential's less what the bare slabs gain in DFT. Band edges are those of the unstrained bulk crystals in HSE06, plus any spin–orbit shift from r²SCAN in VASP, lined up by the atoms' potentials in each slab's middle, and followed to the interface along any field there.", "check_against_measurements": {"summary": "The valence offsets were compared with published measurements on 103 pairs, whatever face was measured, and the conduction offsets on 40, many of them derived from measured gaps. They were 0.91 and 0.93 eV off (root mean square). Half of the valence offsets were within 0.38 eV, but 19 missed by over 1 eV, and the worst by 3.9 eV. Sorted afterwards, those with a face that is said to be made neutral by a partly filled plane, or with a warning of a field, did no better than predicting no change, and those with a gap of over 6 eV were about 1.2 eV off. The work and the dipole are unchecked. About a fifth of the library was added after this comparison: most of its magnets, ordered alloys and semimetals, every crystal of over 24 atoms, and those with Pr, Nd or a noble gas.", "properties": {"valence offset": {"bar": "missed, with a mean error in a change of 0.92 eV, against a bar of 0.35 and 1.76 for predicting no change", "least_change_taken_as_resolved": "0.95 eV"}, "conduction offset": {"bar": "missed, with a mean error in a change of 0.70 eV, against a bar of 0.35 and 1.42 for predicting no change", "least_change_taken_as_resolved": "0.95 eV"}}}, "known_limit": "Where our DFT code holds a lanthanide's 4f shell in the core, it uses pslibrary's PAW files with an added f projector. That projector was set by agreement with VASP, so a repeat in VASP isn't wholly independent.", "warnings": ["The 4f electrons of Lu are held in the core, as for a trivalent atom, by pslibrary's PAW files with an added f projector that was set by agreement with VASP.", "Nothing tests how far the two crystals would react in time, or whether this interface could be grown. Other faces, endings or oxygen contents can give very different values."], "substrate": {"formula": "InNbO4", "space_group": "P2/c", "lattice_lengths_A": [4.849, 5.783, 5.146], "face": "(11-1)", "cells_in_the_ending": 1, "outer_planes_before_relaxing": "O₂, O at 0.4 Å, InNbO₂ at 1.0 Å, InNb at 1.4 Å", "on_the_relaxed_bare_face": "each element's outermost atom lies at a depth of 0.0 Å for O, 0.8 Å for In and 0.9 Å for Nb", "hse06_gap_eV": 4.87, "r2scan_rvv10_gap_without_spin_orbit_coupling_eV": 3.82, "spin_orbit_coupling_included": true, "bare_ionisation_energy_eV": 8.46, "bare_electron_affinity_eV": 3.59}, "film": {"formula": "LuTaO4", "space_group": "P2/c", "lattice_lengths_A": [5.021, 5.373, 5.188], "face": "(11-1)", "cells_in_the_ending": 1, "outer_planes_before_relaxing": "O₃, Lu₂TaO at 0.9 Å, TaO at 1.2 Å, O₃ at 2.0 Å", "on_the_relaxed_bare_face": "each element's outermost atom lies at a depth of 0.0 Å for O, 1.1 Å for Lu and 1.2 Å for Ta", "note": "The lattice lengths are the unstrained crystal's, and the bare levels the strained film's.", "hse06_gap_eV": 5.71, "r2scan_rvv10_gap_without_spin_orbit_coupling_eV": 4.63, "spin_orbit_coupling_included": true, "bare_ionisation_energy_eV": 8.38, "bare_electron_affinity_eV": 2.67}, "fit": "1 cell of LuTaO₄(11-1) on 1 of InNbO₄(11-1), with [101] along [101], in 47.6 Å² and 144 atoms; the film is strained by +3.6% and +2.1% in the plane and −2.5% along its normal", "values": {"valence_offset_eV": 0.13, "conduction_offset_eV": 0.97, "work_of_separation_J_per_m2": 2.53, "shortest_distance_across_A": 1.97, "interface_dipole_eV": 0.04, "alignment": "between types I and II, as the two valence edges are nearly level"}, "standard_errors": {}, "definitions": {"valence_offset_eV": "The film's valence edge less the substrate's.", "conduction_offset_eV": "The film's conduction edge less the substrate's.", "work_of_separation_J_per_m2": "The energy to part the interface into two relaxed slabs, with the film still strained.", "shortest_distance_across_A": "The shortest distance between an atom of the substrate and one of the film.", "interface_dipole_eV": "How far joining raises the film's levels against the substrate's, from where a common vacuum level puts them."}, "search": ["the learned potential PET-MAD, with D3's dispersion, relaxed 32 placings, and has a work of separation of 2.40 J/m² for this one", "InNbO₄ ends, before relaxing and in one cell of its face, in O₂, O at 0.4 Å, InNbO₂ at 1.0 Å, InNb at 1.4 Å", "LuTaO₄ ends, before relaxing and in one cell of its face, in O₃, Lu₂TaO at 0.9 Å, TaO at 1.2 Å, O₃ at 2.0 Å"], "other_endings": [], "bonding": "shortest distance across 1.97 Å (Ta–O, the film's atom first); contacts within 1.17 times their covalent radii and 0.7 Å of both atoms' shortest: Ta–O 2.1 per nm² at 1.97 Å, O–Nb 2.1 per nm² at 1.99 Å, O–In 4.2 per nm² at 2.13–2.21 Å, Lu–O 4.2 per nm² at 2.14–2.29 Å", "structure": {"cell_A": [[7.008, 0.0, 0.0], [3.292, 6.792, 0.0], [0.0, 0.0, 50.4]], "symbols": "O O O Nb In O O In Nb O O O O O O Nb In O O In Nb O O O O O O Nb In O O In Nb O O O O O O Nb In O O In Nb O O O O O O Nb In O O In Nb O O O O O O Nb In O O In Nb O O O O O O O Ta Lu Lu Ta O O O O O O O O Ta Lu Lu Ta O O O O O O O O Ta Lu Lu Ta O O O O O O O O Ta Lu Lu Ta O O O O O O O O Ta Lu Lu Ta O O O O O O O O Ta Lu Lu Ta O O O O", "substrate_atoms": 72, "positions_from_the_learned_potential_A": [[1.98, 0.88, 7.35], [4.65, 0.94, 7.47], [7.06, 2.97, 7.58], [6.76, 6.6, 8.3], [5.08, 2.92, 8.18], [3.01, 3.46, 8.15], [5.28, 5.14, 8.17], [3.29, 5.56, 8.71], [1.47, 2.26, 8.46], [8.17, 5.49, 9.04], [7.16, 0.76, 9.37], [2.97, 0.9, 9.7], [5.29, 2.72, 10.29], [8.08, 2.82, 10.41], [3.44, 4.84, 10.74], [6.75, 1.39, 11.2], [8.35, 4.74, 11.21], [6.28, 5.28, 11.35], [5.33, 0.17, 11.49], [3.25, 0.68, 11.74], [4.88, 4.05, 11.68], [1.13, 0.58, 12.19], [3.44, 2.64, 12.44], [6.27, 2.74, 12.6], [8.59, 4.57, 13.34], [4.41, 4.67, 13.5], [6.73, 6.74, 13.76], [3.0, 3.24, 14.27], [4.64, 6.62, 14.28], [6.27, 0.35, 14.41], [1.58, 2.04, 14.56], [6.5, 2.55, 14.69], [8.15, 5.93, 14.7], [4.41, 2.44, 15.21], [6.74, 4.5, 15.47], [2.55, 4.6, 15.63], [4.88, 6.44, 16.37], [7.7, 6.54, 16.53], [6.73, 1.81, 16.79], [6.29, 5.11, 17.3], [4.64, 1.7, 17.31], [2.56, 2.21, 17.44], [4.87, 3.9, 17.59], [2.79, 4.42, 17.72], [1.14, 1.01, 17.73], [7.71, 4.31, 18.25], [10.03, 6.37, 18.5], [5.84, 6.47, 18.66], [4.88, 1.52, 19.4], [7.7, 1.61, 19.56], [3.01, 3.68, 19.81], [6.29, 0.18, 20.33], [7.93, 3.56, 20.31], [5.85, 4.09, 20.47], [8.16, 5.77, 20.63], [6.07, 6.3, 20.74], [4.44, 2.89, 20.75], [3.99, 6.18, 21.28], [3.03, 1.44, 21.53], [5.85, 1.55, 21.69], [8.15, 3.37, 22.39], [4.0, 3.49, 22.58], [6.29, 5.56, 22.85], [2.6, 2.03, 23.36], [4.21, 5.43, 23.37], [9.15, 5.98, 23.47], [1.17, 0.84, 23.67], [6.09, 1.4, 23.77], [7.75, 4.74, 23.71], [4.02, 1.26, 24.33], [6.31, 3.35, 24.56], [2.17, 3.44, 24.63], [6.16, 3.24, 43.05], [2.08, 3.19, 42.55], [3.63, 0.77, 42.68], [0.71, 0.28, 42.25], [7.26, 4.13, 41.88], [5.65, 1.12, 41.91], [3.63, 4.74, 41.72], [2.19, 1.42, 41.78], [8.62, 5.6, 41.89], [5.8, 5.05, 41.06], [7.38, 2.58, 40.78], [3.94, 2.65, 40.81], [2.38, 0.88, 39.88], [5.6, 0.83, 39.73], [3.46, 5.26, 39.61], [7.68, 4.78, 39.06], [3.97, 2.08, 38.96], [5.6, 5.64, 38.93], [7.42, 2.43, 38.65], [9.04, 6.0, 38.63], [5.34, 3.29, 38.52], [2.51, 2.84, 38.04], [4.09, 0.41, 37.84], [0.41, 0.4, 37.74], [9.25, 5.43, 36.77], [5.57, 5.43, 36.67], [7.18, 2.99, 36.52], [4.32, 2.52, 35.97], [3.89, 6.64, 35.88], [2.26, 3.39, 35.84], [4.06, 0.19, 35.66], [5.71, 3.74, 35.61], [2.0, 1.06, 35.52], [6.14, 0.59, 34.98], [4.04, 4.95, 34.83], [7.36, 4.94, 34.73], [5.9, 3.18, 33.75], [2.22, 3.17, 33.65], [3.83, 0.74, 33.5], [0.97, 0.27, 32.95], [7.55, 4.38, 32.86], [5.92, 1.14, 32.82], [4.0, 4.73, 32.64], [2.37, 1.48, 32.59], [8.95, 5.6, 32.5], [6.08, 5.13, 31.96], [7.7, 2.69, 31.81], [4.02, 2.69, 31.71], [2.58, 0.93, 30.74], [5.82, 0.93, 30.62], [3.75, 5.35, 30.45], [7.92, 4.89, 29.88], [4.17, 2.15, 29.84], [5.85, 5.7, 29.77], [7.61, 2.58, 29.57], [9.32, 6.1, 29.51], [5.54, 3.38, 29.5], [2.71, 2.9, 28.93], [4.34, 0.52, 28.69], [0.56, 0.57, 28.64], [9.57, 5.52, 27.65], [5.62, 5.52, 27.6], [7.35, 3.25, 27.4], [4.54, 2.78, 26.77], [4.1, 6.78, 26.78], [2.45, 3.52, 26.76], [4.26, 0.5, 26.49], [5.95, 3.98, 26.39], [2.18, 1.23, 26.47], [6.36, 0.76, 25.87], [4.38, 5.25, 25.5], [7.4, 5.32, 25.59]], "relaxed_positions_A": [[1.98, 0.88, 7.35], [4.65, 0.94, 7.47], [7.06, 2.97, 7.58], [6.76, 6.6, 8.3], [5.08, 2.92, 8.18], [3.01, 3.46, 8.15], [5.28, 5.14, 8.17], [3.29, 5.56, 8.71], [1.47, 2.26, 8.46], [8.17, 5.49, 9.04], [7.16, 0.76, 9.37], [2.97, 0.9, 9.7], [5.29, 2.72, 10.29], [8.08, 2.82, 10.41], [3.44, 4.84, 10.74], [6.75, 1.39, 11.2], [8.35, 4.74, 11.21], [6.28, 5.28, 11.35], [5.33, 0.17, 11.49], [3.25, 0.68, 11.74], [4.88, 4.05, 11.68], [1.13, 0.58, 12.19], [3.44, 2.64, 12.44], [6.27, 2.74, 12.6], [8.59, 4.57, 13.34], [4.41, 4.67, 13.5], [6.73, 6.74, 13.76], [3.0, 3.24, 14.27], [4.64, 6.62, 14.28], [6.27, 0.35, 14.41], [1.58, 2.04, 14.56], [6.5, 2.55, 14.69], [8.15, 5.93, 14.7], [4.41, 2.44, 15.21], [6.74, 4.5, 15.47], [2.55, 4.6, 15.63], [4.88, 6.44, 16.37], [7.7, 6.54, 16.53], [6.73, 1.81, 16.79], [6.29, 5.11, 17.3], [4.64, 1.7, 17.31], [2.56, 2.21, 17.44], [4.87, 3.9, 17.59], [2.79, 4.42, 17.72], [1.14, 1.01, 17.73], [7.71, 4.31, 18.25], [10.03, 6.37, 18.5], [5.84, 6.47, 18.66], [4.88, 1.52, 19.4], [7.71, 1.61, 19.56], [3.01, 3.68, 19.82], [6.29, 0.18, 20.34], [7.93, 3.56, 20.33], [5.85, 4.09, 20.47], [8.16, 5.77, 20.63], [6.08, 6.3, 20.75], [4.44, 2.89, 20.76], [4.0, 6.18, 21.28], [3.04, 1.45, 21.54], [5.86, 1.56, 21.69], [8.16, 3.37, 22.41], [4.01, 3.49, 22.59], [6.3, 5.57, 22.85], [2.61, 2.04, 23.38], [4.22, 5.43, 23.38], [9.16, 5.98, 23.48], [1.18, 0.85, 23.67], [6.1, 1.4, 23.78], [7.75, 4.76, 23.74], [4.02, 1.27, 24.34], [6.33, 3.35, 24.58], [2.17, 3.45, 24.66], [6.15, 3.2, 43.02], [2.07, 3.15, 42.52], [3.62, 0.73, 42.65], [0.71, 0.24, 42.22], [7.25, 4.09, 41.84], [5.64, 1.08, 41.88], [3.62, 4.7, 41.69], [2.19, 1.38, 41.75], [8.61, 5.57, 41.86], [5.79, 5.01, 41.03], [7.37, 2.54, 40.74], [3.93, 2.61, 40.78], [2.37, 0.84, 39.85], [5.59, 0.8, 39.7], [3.46, 5.23, 39.58], [7.68, 4.75, 39.02], [3.96, 2.05, 38.93], [5.6, 5.61, 38.9], [7.41, 2.39, 38.61], [9.03, 5.96, 38.59], [5.33, 3.26, 38.49], [2.5, 2.81, 38.01], [4.08, 0.37, 37.81], [0.4, 0.37, 37.71], [9.24, 5.4, 36.74], [5.56, 5.39, 36.64], [7.18, 2.95, 36.48], [4.31, 2.49, 35.94], [3.89, 6.6, 35.85], [2.25, 3.36, 35.81], [4.05, 0.15, 35.63], [5.71, 3.7, 35.58], [1.99, 1.02, 35.49], [6.13, 0.56, 34.95], [4.03, 4.91, 34.79], [7.36, 4.9, 34.69], [5.9, 3.14, 33.72], [2.22, 3.14, 33.62], [3.83, 0.7, 33.46], [0.96, 0.23, 32.92], [7.55, 4.35, 32.83], [5.91, 1.1, 32.79], [3.99, 4.69, 32.61], [2.36, 1.45, 32.56], [8.94, 5.56, 32.47], [6.08, 5.1, 31.93], [7.69, 2.66, 31.78], [4.01, 2.65, 31.67], [2.59, 0.87, 30.71], [5.8, 0.9, 30.62], [3.76, 5.32, 30.44], [7.91, 4.85, 29.86], [4.17, 2.12, 29.81], [5.85, 5.66, 29.78], [7.6, 2.56, 29.57], [9.32, 6.07, 29.51], [5.55, 3.35, 29.49], [2.69, 2.86, 28.92], [4.37, 0.5, 28.66], [0.52, 0.59, 28.64], [9.6, 5.47, 27.65], [5.6, 5.51, 27.63], [7.36, 3.24, 27.4], [4.53, 2.78, 26.76], [4.1, 6.77, 26.79], [2.45, 3.48, 26.78], [4.26, 0.52, 26.49], [5.95, 3.98, 26.4], [2.19, 1.22, 26.48], [6.36, 0.74, 25.88], [4.41, 5.26, 25.5], [7.39, 5.34, 25.6]], "largest_force_eV_per_A": 0.018}, "run_times": ["structure search with the learned potential PET-MAD and D3 (144 atoms): 417 s on 16 vCPUs (AMD EPYC).", "r²SCAN+rVV10 potentials and edges of a bulk crystal in our DFT code (12 atoms): 7 s on 16 vCPUs (AMD EPYC).", "HSE06 band edges of a bulk crystal in our DFT code (12 atoms): 10 s on 16 vCPUs (AMD EPYC).", "r²SCAN+rVV10 potentials and edges of a bulk crystal in our DFT code (12 atoms): 5 s on 16 vCPUs (AMD EPYC).", "HSE06 band edges of a bulk crystal in our DFT code (12 atoms): 39 s on 16 vCPUs (AMD EPYC).", "r²SCAN+rVV10 relaxation of a slab in our DFT code, 2 runs (72 to 144 atoms): 396 to 3,206 s each on 16 vCPUs (AMD EPYC).", "r²SCAN+rVV10 single point of a slab in our DFT code, 2 runs (72 to 144 atoms): 104 to 501 s each on 16 vCPUs (AMD EPYC).", "r²SCAN+rVV10 relaxation of a slab in our DFT code (72 atoms): 71 s on 16 vCPUs (AMD EPYC).", "r²SCAN+rVV10 single point of a slab in our DFT code (72 atoms): 34 s on 16 vCPUs (AMD EPYC)."]}